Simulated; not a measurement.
{"series": "On surfaces of GaF₃, a metal atom takes 1 TMEDA", "what_changes": "the face or the site", "about": "These values are gathered from the members' own records, and the series may have further members that aren't given here. A pair of members is compared in the methods that have both. The methods disagree on it if two put it in opposite orders, each by more than any stated margin, and it's otherwise too close to tell if one is within that margin. Signs are counted likewise. A percentage is null where the mean size is within the margin. Agreement between methods doesn't show that they're right.", "quantities": [{"quantity": "the energy to take up the last ligand, in eV", "methods_and_checks": ["A model of a step in thermal atomic layer etching. Materials and reagents are varied systematically, so this pair needn't be a known or workable etch. Each value is the energy of its equation's right side less the left, so a large positive one is a very unfavourable step. What isn't in square brackets is a gas. Each gas is the one written molecule, though some would condense or form dimers, as those of Al and Ga do strongly. Plane-wave PAW DFT, with no zero-point terms. Learned potentials proposed the structures, r²SCAN+rVV10 converged them, and any other method is a single point on those. RPBE has no dispersion term, so can put a state that dispersion binds, as it does a large adsorbed molecule, far too high. This sort of step hasn't been checked against measurements on surfaces. With two or more ligands on the atom, one search alone can miss a far lower form. "], "members": [{"member": "GaF₃(01-12) at its fivefold site", "note": "[surface] + TMEDA → [Ga with 1 TMEDA]. With 1 TMEDA, 1 of the surface's own F has gone to a new site, and that state's energy includes this, on which the methods can differ much. TMEDA is tetramethylethylenediamine.", "r²SCAN+rVV10": -3.34, "HSE06-D3(BJ)": -2.89, "rev-vdW-DF2": -2.76, "RPBE": -0.45, "ωB97M-V": -3.3}, {"member": "GaF₃(01-12) at its sixfold site", "note": "[surface] + TMEDA → [Ga with 1 TMEDA]. With 1 TMEDA, 1 of the surface's own F has gone to a new site, and that state's energy includes this, on which the methods can differ much. TMEDA is tetramethylethylenediamine.", "r²SCAN+rVV10": -3.37, "HSE06-D3(BJ)": -2.9, "rev-vdW-DF2": -2.79, "RPBE": -0.46, "ωB97M-V": -3.32}, {"member": "GaF₃(01-12) with one added GaF₃ unit", "note": "[surface] + TMEDA → [Ga with 1 TMEDA]. With 1 TMEDA, the Ga atom has moved 2.1 Å from its site. TMEDA is tetramethylethylenediamine.", "r²SCAN+rVV10": -3.19, "HSE06-D3(BJ)": -3.09, "rev-vdW-DF2": -3.07, "RPBE": -1.97, "ωB97M-V": -3.2}], "agreement": {"margin": 0.03, "all methods but RPBE": {"on_each_member's_sign": {"agree": 3, "disagree": 0}, "on_each_pair's_order": {"agree": 0, "disagree": 2, "too_close_to_tell": 1}}, "all methods": {"on_each_member's_sign": {"agree": 3, "disagree": 0}, "on_each_pair's_order": {"agree": 0, "disagree": 2, "too_close_to_tell": 1}}, "HSE06-D3(BJ) against r²SCAN+rVV10": {"on_each_member's_sign": {"agree": 3, "disagree": 0}, "on_each_pair's_order": {"agree": 0, "disagree": 2, "too_close_to_tell": 1}, "mean_difference": 0.34, "mean_absolute_difference_as_percent_of_the_mean_size": 10.3, "mean_absolute_difference_in_changes_between_members_as_percent_of_their_mean_size": 205.6}, "rev-vdW-DF2 against r²SCAN+rVV10": {"on_each_member's_sign": {"agree": 3, "disagree": 0}, "on_each_pair's_order": {"agree": 0, "disagree": 2, "too_close_to_tell": 1}, "mean_difference": 0.427, "mean_absolute_difference_as_percent_of_the_mean_size": 12.9, "mean_absolute_difference_in_changes_between_members_as_percent_of_their_mean_size": 255.6}, "ωB97M-V against r²SCAN+rVV10": {"on_each_member's_sign": {"agree": 3, "disagree": 0}, "on_each_pair's_order": {"agree": 2, "disagree": 0, "too_close_to_tell": 1}, "mean_difference": 0.0267, "mean_absolute_difference_as_percent_of_the_mean_size": 1.0, "mean_absolute_difference_in_changes_between_members_as_percent_of_their_mean_size": 33.3}, "RPBE against r²SCAN+rVV10": {"on_each_member's_sign": {"agree": 3, "disagree": 0}, "on_each_pair's_order": {"agree": 0, "disagree": 2, "too_close_to_tell": 1}, "mean_difference": 2.34, "mean_absolute_difference_as_percent_of_the_mean_size": 70.9, "mean_absolute_difference_in_changes_between_members_as_percent_of_their_mean_size": 938.9}}}, {"quantity": "the energy for the atom to leave with its ligands, in eV", "methods_and_checks": ["A model of a step in thermal atomic layer etching. Materials and reagents are varied systematically, so this pair needn't be a known or workable etch. Each value is the energy of its equation's right side less the left, so a large positive one is a very unfavourable step. What isn't in square brackets is a gas. Each gas is the one written molecule, though some would condense or form dimers, as those of Al and Ga do strongly. Plane-wave PAW DFT, with no zero-point terms. Learned potentials proposed the structures, r²SCAN+rVV10 converged them, and any other method is a single point on those. RPBE has no dispersion term, so can put a state that dispersion binds, as it does a large adsorbed molecule, far too high. This sort of step hasn't been checked against measurements on surfaces. With two or more ligands on the atom, one search alone can miss a far lower form. "], "members": [{"member": "GaF₃(01-12) at its fivefold site", "note": "[Ga with 1 TMEDA] → [vacancy] + GaF₃(TMEDA). With 1 TMEDA, 1 of the surface's own F has gone to a new site, and that state's energy includes this, on which the methods can differ much. In r²SCAN+rVV10 the vacancy can heal by 1.1 eV.", "r²SCAN+rVV10": 5.73, "HSE06-D3(BJ)": 5.02, "rev-vdW-DF2": 4.47, "RPBE": 1.45, "ωB97M-V": 5.58}, {"member": "GaF₃(01-12) at its sixfold site", "note": "[Ga with 1 TMEDA] → [vacancy] + GaF₃(TMEDA). With 1 TMEDA, 1 of the surface's own F has gone to a new site, and that state's energy includes this, on which the methods can differ much. In r²SCAN+rVV10 the vacancy can heal by 1.0 eV.", "r²SCAN+rVV10": 5.67, "HSE06-D3(BJ)": 4.91, "rev-vdW-DF2": 4.39, "RPBE": 1.23, "ωB97M-V": 5.44}, {"member": "GaF₃(01-12) with one added GaF₃ unit", "note": "[Ga with 1 TMEDA] → [vacancy] + GaF₃(TMEDA). With 1 TMEDA, the Ga atom has moved 2.1 Å from its site.", "r²SCAN+rVV10": 3.83, "HSE06-D3(BJ)": 3.48, "rev-vdW-DF2": 3.2, "RPBE": 1.62, "ωB97M-V": 3.74}], "agreement": {"margin": 0.03, "all methods but RPBE": {"on_each_member's_sign": {"agree": 3, "disagree": 0}, "on_each_pair's_order": {"agree": 3, "disagree": 0}}, "all methods": {"on_each_member's_sign": {"agree": 3, "disagree": 0}, "on_each_pair's_order": {"agree": 1, "disagree": 2}}, "HSE06-D3(BJ) against r²SCAN+rVV10": {"on_each_member's_sign": {"agree": 3, "disagree": 0}, "on_each_pair's_order": {"agree": 3, "disagree": 0}, "mean_difference": -0.607, "mean_absolute_difference_as_percent_of_the_mean_size": 12.0, "mean_absolute_difference_in_changes_between_members_as_percent_of_their_mean_size": 21.6}, "rev-vdW-DF2 against r²SCAN+rVV10": {"on_each_member's_sign": {"agree": 3, "disagree": 0}, "on_each_pair's_order": {"agree": 3, "disagree": 0}, "mean_difference": -1.06, "mean_absolute_difference_as_percent_of_the_mean_size": 20.8, "mean_absolute_difference_in_changes_between_members_as_percent_of_their_mean_size": 34.2}, "ωB97M-V against r²SCAN+rVV10": {"on_each_member's_sign": {"agree": 3, "disagree": 0}, "on_each_pair's_order": {"agree": 3, "disagree": 0}, "mean_difference": -0.157, "mean_absolute_difference_as_percent_of_the_mean_size": 3.1, "mean_absolute_difference_in_changes_between_members_as_percent_of_their_mean_size": 7.4}, "RPBE against r²SCAN+rVV10": {"on_each_member's_sign": {"agree": 3, "disagree": 0}, "on_each_pair's_order": {"agree": 1, "disagree": 2}, "mean_difference": -3.64, "mean_absolute_difference_as_percent_of_the_mean_size": 71.8, "mean_absolute_difference_in_changes_between_members_as_percent_of_their_mean_size": 117.4}}}, {"quantity": "the energy of the whole removal from this site, in eV", "methods_and_checks": ["A model of a step in thermal atomic layer etching. Materials and reagents are varied systematically, so this pair needn't be a known or workable etch. Each value is the energy of its equation's right side less the left, so a large positive one is a very unfavourable step. What isn't in square brackets is a gas. Each gas is the one written molecule, though some would condense or form dimers, as those of Al and Ga do strongly. Plane-wave PAW DFT, with no zero-point terms. Learned potentials proposed the structures, r²SCAN+rVV10 converged them, and any other method is a single point on those. RPBE has no dispersion term, so can put a state that dispersion binds, as it does a large adsorbed molecule, far too high. This sort of step hasn't been checked against measurements on surfaces. With two or more ligands on the atom, one search alone can miss a far lower form. "], "members": [{"member": "GaF₃(01-12) at its fivefold site", "note": "[surface] + TMEDA → [vacancy] + GaF₃(TMEDA). In r²SCAN+rVV10 the vacancy can heal by 1.1 eV.", "r²SCAN+rVV10": 2.39, "HSE06-D3(BJ)": 2.13, "rev-vdW-DF2": 1.71, "RPBE": 1.0, "ωB97M-V": 2.28}, {"member": "GaF₃(01-12) at its sixfold site", "note": "[surface] + TMEDA → [vacancy] + GaF₃(TMEDA). In r²SCAN+rVV10 the vacancy can heal by 1.0 eV.", "r²SCAN+rVV10": 2.3, "HSE06-D3(BJ)": 2.01, "rev-vdW-DF2": 1.6, "RPBE": 0.77, "ωB97M-V": 2.12}, {"member": "GaF₃(01-12) with one added GaF₃ unit", "note": "[surface] + TMEDA → [vacancy] + GaF₃(TMEDA).", "r²SCAN+rVV10": 0.64, "HSE06-D3(BJ)": 0.38, "rev-vdW-DF2": 0.13, "RPBE": -0.34, "ωB97M-V": 0.54}], "agreement": {"margin": 0.03, "all methods but RPBE": {"on_each_member's_sign": {"agree": 3, "disagree": 0}, "on_each_pair's_order": {"agree": 3, "disagree": 0}}, "all methods": {"on_each_member's_sign": {"agree": 2, "disagree": 1}, "on_each_pair's_order": {"agree": 3, "disagree": 0}}, "HSE06-D3(BJ) against r²SCAN+rVV10": {"on_each_member's_sign": {"agree": 3, "disagree": 0}, "on_each_pair's_order": {"agree": 3, "disagree": 0}, "mean_difference": -0.27, "mean_absolute_difference_as_percent_of_the_mean_size": 15.2, "mean_absolute_difference_in_changes_between_members_as_percent_of_their_mean_size": 1.7}, "rev-vdW-DF2 against r²SCAN+rVV10": {"on_each_member's_sign": {"agree": 3, "disagree": 0}, "on_each_pair's_order": {"agree": 3, "disagree": 0}, "mean_difference": -0.63, "mean_absolute_difference_as_percent_of_the_mean_size": 35.5, "mean_absolute_difference_in_changes_between_members_as_percent_of_their_mean_size": 10.9}, "ωB97M-V against r²SCAN+rVV10": {"on_each_member's_sign": {"agree": 3, "disagree": 0}, "on_each_pair's_order": {"agree": 3, "disagree": 0}, "mean_difference": -0.13, "mean_absolute_difference_as_percent_of_the_mean_size": 7.3, "mean_absolute_difference_in_changes_between_members_as_percent_of_their_mean_size": 4.6}, "RPBE against r²SCAN+rVV10": {"on_each_member's_sign": {"agree": 2, "disagree": 1}, "on_each_pair's_order": {"agree": 3, "disagree": 0}, "mean_difference": -1.3, "mean_absolute_difference_as_percent_of_the_mean_size": 73.2, "mean_absolute_difference_in_changes_between_members_as_percent_of_their_mean_size": 31.4}}}]}